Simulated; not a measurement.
{"formula": "Ra2N2I", "space_group": "C2/c", "property": "magnetic ground state among collinear orders", "method": {"name": "r²SCAN+rVV10", "program": "dft", "known_error": "On metals with no moment on V to Ni or in an f shell in our tests, it told rightly whether a magnet has a net moment or is an antiferromagnet in 4 of 7, gave moments to 7 of 18 that have no magnetic order, and made weak magnets' moments several times too large."}, "notes": ["The moments are spins alone, and a site's is that within a sphere whose radius is about 0.4 of its atom's shortest bond.", "The values leave out spin–orbit coupling.", "Nearly all the compounds of Ra from which the hull is built are copies of like elements' compounds, so a missing competing phase is likelier than usual."], "caution": "Some of these results are doubtful; see the notes after them.", "structure": {"cell": {"a": 17.251, "b": 4.534, "c": 7.51, "beta": 100.47}, "sites": [["Ra", "8f", 0.1553, 0.2057, 0.1548], ["N", "8f", 0.2288, 0.3559, 0.524], ["I", "4e", 0, 0.7089, 0.25]], "relaxed_in": "r²SCAN+rVV10", "starting_structure": "a guess, made by putting other elements into another crystal's structure, with its cell estimated from like compounds, by learned potentials and a fit to DFT's volumes"}, "values": {"magnetic_order": "antiferromagnetic", "kind_of_order_is_decided_in_this_method": true, "net_moment_μB_per_formula_unit": 0.0, "site_moments_μB": {"N": [0.1, -0.1]}, "list_of_orders": [{"order": "the ground state's order", "energy_meV_per_magnetic_atom": -6.2}, {"order": "parallel spins", "energy_meV_per_magnetic_atom": 0}, {"order": "no moments", "energy_meV_per_magnetic_atom": 3.6}]}, "ground_state": {"method": "r²SCAN+rVV10", "program": "dft", "energy_above_hull_meV_per_atom": 0}, "notes_on_the_results": {"notes": ["By their coarse meshes of k-points, the list's energies can be several meV off.", "Spins are parallel out to 1.30 Å, and opposed in all of the N–N pairs at 3.68 Å and in half at 3.98 Å. Only some starts reach its moments, and DFT often gives such a metal moments that the real one lacks, so this one's may not be real.", "This is the lowest state found from six collinear starts. The list's distances and energies, per N, are from rougher runs with fewer k-points, on the structure relaxed from parallel spins. With the two compared states relaxed and with the full k-points, this state lies 5.8 meV per N below parallel spins.", "In its magnetic order, a distortion strains the crystal by up to 0.3%, which is averaged out in the structure that is given."]}}